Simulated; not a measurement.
{"formula": "La2PdSi3", "space_group": "Imm2", "property": "orbital make-up of the electronic states", "method": {"name": "r²SCAN, with Löwdin's projections of the states", "program": "our DFT code", "known_error": "In our tests on 61 crystals, our DFT code and VASP agreed within 0.05 eV on a centre and 1 point on a share nine times in ten, but another choice of orbitals often changes a share by 10 to 60% of itself, and typically moves a centre by 0.1 eV, or by 0.3 for an early metal's d and 0.7 for a metal's p."}, "notes": ["Our DFT code projects the states on free atoms' orbitals, made orthogonal by Löwdin's method, and our own script averages over energy, so counts and shares are approximate.", "A shell's centre is the mean energy of the middle 80% of its filled states, over all its element's atoms, and its marks are the means around their 10% and 90% points. Its count includes its share of the bonds, so a formally empty shell has one too.", "Energies are from the Fermi level, and states are counted down to −12 eV, or −17 for La 5d and Si 3p. A shell may have gaps between its marks, so its centre is a mean and needn't be a level. Weight in a distant band can pull a mark far out, and the centre too.", "Densities of states are of both spins, and are converged to about 5%, except beside narrow peaks and in dips. Those at the Fermi level are averaged over about 0.1 eV, so beside a steep edge they take in its tail.", "The rest of the states lies in shells that aren't named, such as most elements' outer s, or in no orbital, as between the atoms. Most metals' empty p shells aren't projected on, so their neighbours' counts and shares take in part of that weight.", "The d shell of La is wide enough to take in part of the neighbours' states, so its weight in the filled states and at the Fermi level can be too high.", "The f shell of La is empty in the free atom, so its count is mixed in from other states, and its weight in the filled states and at the Fermi level depends much on the projection."], "structure": {"cell": {"a": 4.166, "b": 4.355, "c": 14.478}, "sites": [["La", "2a", 0, 0, 0], ["La", "2b", 0, 0.5, 0.2532], ["Pd", "2a", 0, 0, 0.5849], ["Si", "2a", 0, 0, 0.4181], ["Si", "2b", 0, 0.5, 0.6675], ["Si", "2b", 0, 0.5, 0.8313]], "relaxed_in": "r²SCAN", "starting_structure": "a guess, made by putting other elements into another crystal's structure, and relaxing or resizing it with learned potentials"}, "values": {"filled_shells": {"La 5d": {"electrons_per_atom": 2.2, "centre_eV": -2.44, "lower_mark_eV": -7.5, "upper_mark_eV": -0.4}, "La 4f": {"electrons_per_atom": 0.2, "centre_eV": -1.79, "lower_mark_eV": -5.3, "upper_mark_eV": -0.3}, "Pd 4d": {"electrons_per_atom": 9.2, "centre_eV": -3.59, "lower_mark_eV": -4.7, "upper_mark_eV": -2.1}, "Si 3p": {"electrons_per_atom": 2.9, "centre_eV": -3.01, "lower_mark_eV": -7.0, "upper_mark_eV": -0.7}}, "states_at_the_fermi_level_per_eV_per_atom": 0.38, "mean_states_per_eV_per_atom_in_ranges_from_the_fermi_level": {"−1.5 to 0 eV": 0.55, "−0.3 to 0 eV": 0.32, "0 to 0.3 eV": 0.45, "0 to 1.5 eV": 0.43}, "shares_at_the_fermi_level_percent": {"La 5d": 52, "Si 3p": 21, "Pd 4d": 6, "La 4f": 5, "the rest": 15}, "states_at_the_fermi_level_per_eV_per_atom_of_its_element": {"La 5d": 0.6, "La 4f": 0.061, "Pd 4d": 0.15, "Si 3p": 0.16}}, "ground_state": {"method": "r²SCAN", "program": "our DFT code", "energy_above_hull_meV_per_atom": 46, "magnetic_order": "none"}, "notes_on_the_results": {"notes": ["Within 1.5 eV of the Fermi level the density of states, per eV and atom and averaged over about 0.1 eV, is highest (0.71) at the upper end of that range. Within 1.5 eV of the Fermi level it is lowest (0.29) at +0.75 eV.", "The remaining notes are on the crystal's structure and ground state.", "The crystal lies 46 meV per atom above another structure of this formula, one built by analogy with a form of Tb₂PdSi₃, in space group P6/mmm."]}, "run_times": {"this_property": ["Our DFT code, r²SCAN single point with density of states (6 atoms, 9×9×9 k-mesh, 16×16×16 k-mesh for the density of states): 33 s on 16 vCPUs (AMD EPYC)."]}}